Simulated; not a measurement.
{"series": "Diffusion of Pd along interfaces of Mo (bcc)", "what_changes": "the liner or cap", "about": "These values are gathered from the members' own records, and the series may have further members that aren't given here. A pair of members is compared in the methods that have both. The methods disagree on it if two put it in opposite orders, each by more than any stated margin, and it's otherwise too close to tell if one is within that margin. Signs are counted likewise. A percentage is null where the mean size is within the margin. Agreement between methods doesn't show that they're right.", "quantities": [{"quantity": "activation energy in the easiest direction, in eV", "methods_and_checks": ["r²SCAN forms and saddles in the DFT code, from a learned potential's search, with the other methods as single points on those structures, scaled to their own lattices. They're at 0 K, with one defect in a small periodic cell. Each activation energy counts from the lowest state in its own cell, so an interface that binds the mover can have a higher one than the crystal and still carry more. H, B, C, N and O were made to travel only as interstitials. Guests weren't tried inside the liner or cap. This sort missed its lab check, of activation energies along wires' interfaces. Differences between liners or caps were off by 0.39 eV, or 128% of their measured size. Real liners and caps are often amorphous, and ours are crystals."], "members": [{"member": "coincidence interface of Mo(001) with TiN(001)", "r²SCAN": 3.52, "PBEsol": 3.57, "RPBE": 3.1}, {"member": "coincidence interface of Mo(110) with Ti-terminated TiN(111)", "r²SCAN": 3.86, "PBEsol": 3.68, "RPBE": 3.43}, {"member": "coincidence interface of Mo(110) with β-Si3N4(0001)", "r²SCAN": 4.27, "PBEsol": 3.99, "RPBE": 3.8}], "agreement": {"margin": 0.05, "all methods": {"on_each_member's_sign": {"agree": 3, "disagree": 0}, "on_each_pair's_order": {"agree": 3, "disagree": 0}}, "PBEsol against r²SCAN": {"on_each_member's_sign": {"agree": 3, "disagree": 0}, "on_each_pair's_order": {"agree": 3, "disagree": 0}, "mean_difference": -0.137, "mean_absolute_difference_as_percent_of_the_mean_size": 4.4, "mean_absolute_difference_in_changes_between_members_as_percent_of_their_mean_size": 44.0}, "RPBE against r²SCAN": {"on_each_member's_sign": {"agree": 3, "disagree": 0}, "on_each_pair's_order": {"agree": 3, "disagree": 0}, "mean_difference": -0.44, "mean_absolute_difference_as_percent_of_the_mean_size": 11.3, "mean_absolute_difference_in_changes_between_members_as_percent_of_their_mean_size": 6.7}}}, {"quantity": "segregation energy of the lowest state, in eV (negative where it's bound)", "methods_and_checks": ["r²SCAN forms and saddles in the DFT code, from a learned potential's search, with the other methods as single points on those structures, scaled to their own lattices. They're at 0 K, with one defect in a small periodic cell. Each activation energy counts from the lowest state in its own cell, so an interface that binds the mover can have a higher one than the crystal and still carry more. H, B, C, N and O were made to travel only as interstitials. Guests weren't tried inside the liner or cap. This sort missed its lab check, of activation energies along wires' interfaces. Differences between liners or caps were off by 0.39 eV, or 128% of their measured size. Real liners and caps are often amorphous, and ours are crystals."], "members": [{"member": "coincidence interface of Mo(001) with TiN(001)", "r²SCAN": -2.66, "PBEsol": -2.52, "RPBE": -2.4}, {"member": "coincidence interface of Mo(110) with Ti-terminated TiN(111)", "r²SCAN": -0.76, "PBEsol": -0.74, "RPBE": -0.73}, {"member": "coincidence interface of Mo(110) with β-Si3N4(0001)", "r²SCAN": -1.78, "PBEsol": -1.64, "RPBE": -1.6}], "agreement": {"margin": 0.05, "all methods": {"on_each_member's_sign": {"agree": 3, "disagree": 0}, "on_each_pair's_order": {"agree": 3, "disagree": 0}}, "PBEsol against r²SCAN": {"on_each_member's_sign": {"agree": 3, "disagree": 0}, "on_each_pair's_order": {"agree": 3, "disagree": 0}, "mean_difference": 0.1, "mean_absolute_difference_as_percent_of_the_mean_size": 5.8, "mean_absolute_difference_in_changes_between_members_as_percent_of_their_mean_size": 6.3}, "RPBE against r²SCAN": {"on_each_member's_sign": {"agree": 3, "disagree": 0}, "on_each_pair's_order": {"agree": 3, "disagree": 0}, "mean_difference": 0.157, "mean_absolute_difference_as_percent_of_the_mean_size": 9.0, "mean_absolute_difference_in_changes_between_members_as_percent_of_their_mean_size": 12.1}}}, {"quantity": "activation energy in the easiest direction less the perfect crystal's, in eV", "methods_and_checks": ["r²SCAN forms and saddles in the DFT code, from a learned potential's search, with the other methods as single points on those structures, scaled to their own lattices. They're at 0 K, with one defect in a small periodic cell. Each activation energy counts from the lowest state in its own cell, so an interface that binds the mover can have a higher one than the crystal and still carry more. H, B, C, N and O were made to travel only as interstitials. Guests weren't tried inside the liner or cap. This sort missed its lab check, of activation energies along wires' interfaces. Differences between liners or caps were off by 0.39 eV, or 128% of their measured size. Real liners and caps are often amorphous, and ours are crystals."], "members": [{"member": "coincidence interface of Mo(001) with TiN(001)", "r²SCAN": -0.42, "PBEsol": -0.17, "RPBE": -0.38}, {"member": "coincidence interface of Mo(110) with Ti-terminated TiN(111)", "r²SCAN": -0.08, "PBEsol": -0.06, "RPBE": -0.05}, {"member": "coincidence interface of Mo(110) with β-Si3N4(0001)", "r²SCAN": 0.33, "PBEsol": 0.25, "RPBE": 0.33}], "agreement": {"margin": 0.05, "all methods": {"on_each_member's_sign": {"agree": 2, "disagree": 0, "too_close_to_tell": 1}, "on_each_pair's_order": {"agree": 3, "disagree": 0}}, "PBEsol against r²SCAN": {"on_each_member's_sign": {"agree": 3, "disagree": 0}, "on_each_pair's_order": {"agree": 3, "disagree": 0}, "mean_difference": 0.0633, "mean_absolute_difference_as_percent_of_the_mean_size": 42.2, "mean_absolute_difference_in_changes_between_members_as_percent_of_their_mean_size": 44.0}, "RPBE against r²SCAN": {"on_each_member's_sign": {"agree": 2, "disagree": 0, "too_close_to_tell": 1}, "on_each_pair's_order": {"agree": 3, "disagree": 0}, "mean_difference": 0.0233, "mean_absolute_difference_as_percent_of_the_mean_size": 8.4, "mean_absolute_difference_in_changes_between_members_as_percent_of_their_mean_size": 5.3}}}, {"quantity": "activation energy of that mover's dilute flux in the easiest direction less the perfect crystal's, in eV (with the segregation energy counted)", "methods_and_checks": ["r²SCAN forms and saddles in the DFT code, from a learned potential's search, with the other methods as single points on those structures, scaled to their own lattices. They're at 0 K, with one defect in a small periodic cell. Each activation energy counts from the lowest state in its own cell, so an interface that binds the mover can have a higher one than the crystal and still carry more. H, B, C, N and O were made to travel only as interstitials. Guests weren't tried inside the liner or cap. This sort missed its lab check, of activation energies along wires' interfaces. Differences between liners or caps were off by 0.39 eV, or 128% of their measured size. Real liners and caps are often amorphous, and ours are crystals."], "members": [{"member": "coincidence interface of Mo(001) with TiN(001)", "r²SCAN": -3.08, "PBEsol": -2.69, "RPBE": -2.77}, {"member": "coincidence interface of Mo(110) with Ti-terminated TiN(111)", "r²SCAN": -0.84, "PBEsol": -0.8, "RPBE": -0.77}, {"member": "coincidence interface of Mo(110) with β-Si3N4(0001)", "r²SCAN": -1.45, "PBEsol": -1.39, "RPBE": -1.27}], "agreement": {"margin": 0.05, "all methods": {"on_each_member's_sign": {"agree": 3, "disagree": 0}, "on_each_pair's_order": {"agree": 3, "disagree": 0}}, "PBEsol against r²SCAN": {"on_each_member's_sign": {"agree": 3, "disagree": 0}, "on_each_pair's_order": {"agree": 3, "disagree": 0}, "mean_difference": 0.163, "mean_absolute_difference_as_percent_of_the_mean_size": 9.1, "mean_absolute_difference_in_changes_between_members_as_percent_of_their_mean_size": 15.6}, "RPBE against r²SCAN": {"on_each_member's_sign": {"agree": 3, "disagree": 0}, "on_each_pair's_order": {"agree": 3, "disagree": 0}, "mean_difference": 0.187, "mean_absolute_difference_as_percent_of_the_mean_size": 10.4, "mean_absolute_difference_in_changes_between_members_as_percent_of_their_mean_size": 10.7}}}]}